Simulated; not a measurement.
{"formula": "As5Te7At", "space_group": "Cm", "property": "Bader charges", "method": {"name": "r²SCAN+rVV10, with Bader's analysis of the density", "program": "our DFT code", "known_error": "In our tests on over 100 crystals, our DFT code's and VASP's mean charges of an element differed by 0.01 e in the median, and by about 0.3 e at most, in perchlorates, where our DFT code's match a calculation with all the electrons."}, "notes": ["Sites are numbered by element in the order of the structure's list, and are given only where an element's atoms differ by 0.05 e or more.", "A Bader charge is not an oxidation state: in a salt it's usually smaller, and in an alloy it also counts how the atoms share the space.", "Our own script averages the atoms' charges, and gives any maximum of the density on a bond between two like atoms of a non-metal or metalloid to those atoms.", "The values leave out spin–orbit coupling.", "The remaining notes are on the crystal's structure and ground state.", "Nearly all the compounds of At from which the hull is built are copies of like elements' compounds, so a missing competing phase is likelier than usual.", "Spin–orbit coupling, left out unless a result names it, is strong in At. In our r²SCAN tests it raised four astatides' formation energies by 0.2 eV per At atom, lowered KAtF₄'s by as much, and narrowed the astatides' gaps by up to 0.9 eV.", "With spin–orbit coupling a gap in r²SCAN+rVV10 is usually too narrow, so it needn't be nearer the real one than the gap without."], "caution": "The crystal's structure or ground state is in some doubt; see the notes after the results.", "values": {"mean_charges_e": {"As": 0.17, "Te": -0.1, "At": -0.15}, "charges_of_unlike_sites_e": {"As1": 0.23, "As2": 0.05, "As3": 0.11, "As4": 0.2, "As5": 0.25, "Te1": -0.17, "Te2": -0.15, "Te3": -0.02, "Te4": -0.05, "Te5": -0.09, "Te6": -0.11, "Te7": -0.1}, "mean_basin_volumes_Å3": {"As": 21.9, "Te": 35.0, "At": 39.8}}, "structure": {"cell": {"a": 14.938, "b": 4.028, "c": 14.069, "beta": 111.23}, "sites": [["As", "2a", 0, 0, 0], ["As", "2a", 0.0444, 0, 0.6753], ["As", "2a", 0.3089, 0, 0.7798], ["As", "2a", 0.3541, 0, 0.4587], ["As", "2a", 0.6838, 0, 0.2388], ["Te", "2a", 0.1619, 0, 0.376], ["Te", "2a", 0.1915, 0, 0.0908], ["Te", "2a", 0.5017, 0, 0.8617], ["Te", "2a", 0.5765, 0, 0.5625], ["Te", "2a", 0.7724, 0, 0.8894], ["Te", "2a", 0.8552, 0, 0.611], ["Te", "2a", 0.8774, 0, 0.3287], ["At", "2a", 0.4581, 0, 0.1415]], "relaxed_in": "r²SCAN+rVV10", "starting_structure": "a guess, made by putting other elements into another crystal's structure, with its cell estimated from like compounds, by learned potentials and a fit to DFT's volumes"}, "ground_state": {"method": "r²SCAN+rVV10", "program": "our DFT code", "energy_above_hull_meV_per_atom": 13, "magnetic_order": "none"}, "notes_on_the_results": {"notes": ["The remaining notes are on the crystal's structure and ground state.", "In r²SCAN+rVV10, a gap as narrow as this crystal's is often half the real one, or less."]}, "run_times": {"this_property": ["Our DFT code, r²SCAN+rVV10 single point with Bader charges (13 atoms, 135 k-points): 32 s on 16 vCPUs (AMD EPYC)."]}}